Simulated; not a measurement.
{"formula": "Cs2BO2(OH)", "space_group": "Pnma", "property": "Bader charges", "method": {"name": "r²SCAN, with Bader's analysis of the density", "program": "our DFT code", "known_error": "In our tests on over 100 crystals, our DFT code's and VASP's mean charges of an element differed by 0.01 e in the median, and by about 0.3 e at most, in perchlorates, where our DFT code's match a calculation with all the electrons."}, "notes": ["Sites are numbered by element in the order of the structure's list, and are given only where an element's atoms differ by 0.05 e or more.", "A Bader charge is not an oxidation state: in a salt it's usually smaller, and in an alloy it also counts how the atoms share the space.", "Our own script averages the atoms' charges, and gives any maximum of the density on a bond between two like atoms of a non-metal or metalloid to those atoms.", "The remaining notes are on the crystal's structure and ground state.", "The gap in r²SCAN is typically 20 to 30% too narrow, by our tests."], "structure": {"cell": {"a": 9.633, "b": 4.716, "c": 11.539}, "sites": [["Cs", "4c", 0.0707, 0.25, 0.1173], ["Cs", "4c", 0.1648, 0.25, 0.441], ["H", "4c", 0.4418, 0.25, 0.769], ["B", "4c", 0.1556, 0.25, 0.7575], ["O", "4c", 0.0295, 0.25, 0.6859], ["O", "4c", 0.1405, 0.25, 0.874], ["O", "4c", 0.2762, 0.25, 0.6972]], "relaxed_in": "r²SCAN", "starting_structure": "a guess, made by putting other elements into another crystal's structure, and relaxing or resizing it with learned potentials"}, "values": {"mean_charges_e": {"Cs": 0.86, "H": 0.61, "B": 2.38, "O": -1.57}, "charges_of_unlike_sites_e": {"O1": -1.48, "O2": -1.63, "O3": -1.6}, "mean_basin_volumes_Å3": {"Cs": 34.8, "H": 1.6, "B": 1.9, "O": 18.2}}, "ground_state": {"method": "r²SCAN", "program": "our DFT code", "energy_above_hull_meV_per_atom": 0, "magnetic_order": "none"}, "notes_on_the_results": {"notes": ["The basins leave out 2% of the cell, where the density is under 0.001 electrons per bohr³."]}, "run_times": {"this_property": ["Our DFT code, r²SCAN single point with Bader charges (28 atoms, 72 k-points): 29 s on 16 vCPUs (Intel Xeon)."]}}